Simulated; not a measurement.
{"material": "Pm-3m TiIr₃(100) on I4/m Ba₂CaWO₆(110)", "family": "metals on semiconductors and insulators", "design": {"substrate": "Ba2CaWO6", "film": "TiIr3", "fit": 1}, "method": "One abrupt interface between two stoichiometric slabs in vacuum, at 0 K, with the film strained to the substrate. Indices are on the axes of each space group's standard setting. Each crystal was relaxed beforehand in r²SCAN+rVV10 in VASP. The learned potential PET-MAD ranked its faces and endings, and with D3 chose the arrangement, and but for magnetic metals and some other magnets set the film's thinning and inner displacements and each slab's far face, which DFT holds as they are. r²SCAN+rVV10 in our DFT code (PAW, 480 eV, dipole correction) relaxed up to 6 Å on each side of the interface, and the same atoms of each slab alone, for up to three pairs of endings. The values are those of the pair with the highest work of separation less the cost of its two cuts, which is the potential's less what the bare slabs gain in DFT. Band edges are those of the unstrained bulk crystals in HSE06, plus any spin–orbit shift from r²SCAN in VASP, lined up by the atoms' potentials in each slab's middle, and followed to the interface along any field there.", "check_against_measurements": {"summary": "The barriers were compared with published measurements on 249 pairs, whatever face was measured and with a pair's two barriers related by its measured gap, and were 0.45 eV off for electrons and 0.53 for holes (root mean square), with the largest misses on wide gaps. Their differences between two substrates under one metal beat predicting none, though for electrons only narrowly without the gaps of over 5 eV, but those between two metals on one substrate didn't: they were 0.44 eV off against 0.38, though 70% of those measured at 0.2 eV or more had the right sign. The works were compared with those of 62 pairs, mostly from liquid drops on ceramics or glass and then raised by 28% (the median by which the solid metals' calculated surface energies exceed their liquids' measured surface tensions), and were 0.76 J/m² too high on average, most of all on nitrides, SiC and diamond, and their differences were worse than predicting none (1.04 against 0.54 J/m²). The dipole is unchecked. Where two metals' barriers were calculated to differ by 0.65 eV or more, the measured difference was typically a third of that, so a ranking of metals is the calculation's, and may not hold in real contacts. The 25 electron barriers that were calculated at 0.6 eV or less, with 1.5 eV or more for holes, were 0.5 eV too low on average. About a fifth of the library was added after this comparison: most of its magnets, ordered alloys and semimetals, every crystal of over 24 atoms, and those with Pr, Nd or a noble gas. Eleven electron barriers with those metals, seven of them Cr's, were then 0.77 eV off, or 0.43 without Cr on BN, which was 2.2 eV too low. Three more were stopped unfinished.", "properties": {"electron barrier": {"bar": "missed, with an error in a change of substrate of 0.63 eV, against a bar of 0.40 and 1.31 for predicting no change", "least_change_taken_as_resolved": "0.65 eV"}, "hole barrier": {"bar": "missed, with an error in a change of substrate of 0.80 eV, against a bar of 0.40 and 1.71 for predicting no change", "least_change_taken_as_resolved": "0.8 eV"}}, "failed": {"a barrier's change between two metals on one substrate": "an error of 0.44 eV, against a bar of 0.40 and 0.38 for predicting no change", "work of separation": "an error in a change of 1.04 J/m², against a bar of 0.45 and 0.54 for predicting no change"}}, "known_limit": "Against measurements of liquid metals on crystals with a gap, this method's works of separation did worse than predicting no change. They are those of ideal, clean faces, and can be many times the measured ones, above all on diamond, SiC and nitrides. Our DFT code often warns that a k-mesh, which is shifted off Γ, lacks the crystal's symmetry. For 107 bulk crystals with that warning, the HSE06 gaps were within 0.1 eV of VASP's. Its effect on the slabs is untested.", "warnings": ["Nothing tests how far the two crystals would react in time, or whether this interface could be grown. Other faces, endings or oxygen contents can give very different values."], "substrate": {"formula": "Ba2CaWO6", "space_group": "I4/m", "lattice_lengths_A": [5.925, 5.925, 8.382], "face": "(110)", "cells_in_the_ending": 1, "outer_planes_before_relaxing": "CaWO₄, Ba₂O at 2.1 Å, O at 2.3 Å", "on_the_relaxed_bare_face": "each element's outermost atom lies at a depth of 0.0 Å for Ca, 0.1 Å for O, 0.4 Å for W and 2.2 Å for Ba", "hse06_gap_eV": 4.25, "r2scan_rvv10_gap_without_spin_orbit_coupling_eV": 3.27, "spin_orbit_coupling_included": true, "bare_ionisation_energy_eV": 6.34, "bare_electron_affinity_eV": 2.1}, "film": {"formula": "TiIr3", "space_group": "Pm-3m", "lattice_lengths_A": [3.841, 3.841, 3.841], "face": "(100)", "cells_in_the_ending": 1, "outer_planes_before_relaxing": "TiIr, Ir₂ at 1.9 Å", "on_the_relaxed_bare_face": "each element's outermost atom lies at a depth of 0.0 Å for Ir and 0.1 Å for Ti", "note": "The lattice lengths are the unstrained crystal's, and the bare levels the strained film's.", "bare_work_function_eV": 5.16}, "fit": "5 cells of TiIr₃(100) on 2 of Ba₂CaWO₆(110), with [02-1] along [1-10], in 70.2 Å² and 160 atoms; the film is strained by −2.4% and −2.4% in the plane and +2.0% along its normal", "values": {"electron_barrier_eV": 0.68, "hole_barrier_eV": 3.57, "work_of_separation_J_per_m2": 1.99, "shortest_distance_across_A": 2.0, "interface_dipole_eV": 2.39}, "standard_errors": {}, "definitions": {"electron_barrier_eV": "The substrate's conduction edge less the Fermi level.", "hole_barrier_eV": "The Fermi level less the substrate's valence edge.", "work_of_separation_J_per_m2": "The energy to part the interface into two relaxed slabs, with the film still strained.", "shortest_distance_across_A": "The shortest distance between an atom of the substrate and one of the film.", "interface_dipole_eV": "How far joining raises the film's levels against the substrate's, from where a common vacuum level puts them."}, "search": ["the learned potential PET-MAD, with D3's dispersion, relaxed 32 placings of 4 pairs of endings, and has a work of separation of 2.21 J/m² for this one", "Ba₂CaWO₆ ends, before relaxing and in one cell of its face, in CaWO₄, Ba₂O at 2.1 Å, O at 2.3 Å", "TiIr₃ ends, before relaxing and in one cell of its face, in TiIr, Ir₂ at 1.9 Å"], "other_endings": ["in the same DFT with TiIr₃ ending in Ir₂, TiIr at 1.9 Å, which ranks 0.41 J/m² behind: electron barrier 1.07 eV, hole barrier 3.18 eV, dipole +1.96 eV and work of separation 1.59 J/m², with a bare work function of 5.12 eV for TiIr₃ and Ir–O nearest across (its joined cell's furthest atom, of O, moved 0.52 Å)", "in the same DFT with Ba₂CaWO₆ ending in Ba₂O, O at 0.3 Å, CaWO₄ at 2.3 Å, which ranks 0.48 J/m² behind: electron barrier 0.58 eV, hole barrier 3.66 eV, dipole +3.56 eV and work of separation 1.52 J/m², with a bare ionisation energy of 5.26 eV for Ba₂CaWO₆ and Ti–O nearest across (its joined cell's furthest atom, of O, moved 1.62 Å; less sure, for a rearranged joined cell and the start of a reaction or of mixing)"], "bonding": "shortest distance across 2.00 Å (Ti–O, the film's atom first); contacts within 1.17 times their covalent radii and 0.7 Å of both atoms' shortest: Ti–O 5.7 per nm² at 2.00 Å, Ir–O 5.7 per nm² at 2.13 Å, Ir–Ca 1.4 per nm² at 2.63 Å, Ti–Ca 1.4 per nm² at 2.68 Å, Ir–W 5.7 per nm² at 2.71–2.72 Å", "structure": {"cell_A": [[5.924, 5.926, 0.0], [-5.928, 5.926, 0.0], [0.0, 0.0, 44.8]], "symbols": "O Ba Ba O O Ca W O O O O Ba Ba O O Ca W O O O O Ba Ba O O Ca W O O O O Ba Ba O O Ca W O O O O Ba Ba O O Ca W O O O O Ba Ba O O Ca W O O O O Ba Ba O O Ca W O O O O Ba Ba O O Ca W O O O O Ba Ba O O Ca W O O O O Ba Ba O O Ca W O O O Ir Ir Ti Ir Ir Ir Ti Ir Ir Ir Ti Ir Ir Ir Ti Ir Ir Ir Ti Ir Ir Ir Ti Ir Ir Ir Ti Ir Ir Ir Ti Ir Ir Ir Ti Ir Ir Ir Ti Ir Ir Ir Ti Ir Ir Ir Ti Ir Ir Ir Ti Ir Ir Ir Ti Ir Ir Ir Ti Ir", "substrate_atoms": 100, "positions_from_the_learned_potential_A": [[-0.32, 11.53, 6.92], [3.12, 5.89, 7.26], [-0.03, 3.13, 7.25], [-2.87, 8.98, 7.28], [1.6, 1.62, 9.08], [0.02, 5.94, 9.15], [-2.97, 8.89, 9.19], [-1.61, 7.52, 9.2], [1.61, 4.33, 9.2], [-1.6, 10.23, 9.34], [-3.05, 8.8, 11.12], [0.0, 2.97, 11.32], [2.96, 5.93, 11.32], [-5.88, 5.97, 11.47], [-1.36, 10.49, 13.33], [-2.97, 8.89, 13.39], [-0.0, 5.93, 13.39], [1.36, 4.57, 13.39], [-1.36, 7.28, 13.39], [-4.57, 7.28, 13.44], [-0.04, 11.81, 15.31], [2.96, 5.93, 15.48], [-0.0, 2.96, 15.48], [-2.93, 8.93, 15.65], [-4.32, 7.53, 17.52], [-0.0, 5.93, 17.58], [-2.97, 8.89, 17.58], [-1.61, 7.53, 17.58], [1.6, 4.32, 17.58], [-1.61, 10.25, 17.63], [-3.0, 8.85, 19.5], [-0.0, 2.96, 19.67], [2.96, 5.93, 19.67], [-5.89, 5.96, 19.84], [-1.32, 10.46, 21.75], [2.96, 2.96, 21.77], [-0.0, 5.93, 21.73], [1.4, 4.61, 21.78], [-1.4, 7.24, 21.78], [1.31, 1.4, 21.83], [5.9, 5.91, 23.7], [2.97, 5.95, 23.79], [0.02, 2.97, 23.79], [2.97, 2.98, 24.11], [-3.9, 7.16, 25.97], [-0.0, 0.0, 25.88], [2.96, 2.97, 26.06], [-1.2, 8.0, 26.11], [1.2, 3.86, 26.11], [3.89, 4.72, 25.99], [-0.32, 5.6, 6.92], [-2.8, 5.89, 7.26], [-0.03, 9.06, 7.25], [-2.87, 3.05, 7.28], [1.6, 7.55, 9.08], [-5.91, 5.94, 9.15], [2.96, 8.89, 9.19], [4.31, 7.52, 9.2], [-4.31, 4.33, 9.2], [-1.6, 4.31, 9.34], [2.87, 8.8, 11.12], [0.0, 8.89, 11.32], [-2.96, 5.93, 11.32], [0.05, 5.97, 11.47], [-1.36, 4.57, 13.33], [2.96, 8.89, 13.39], [-5.93, 5.93, 13.39], [1.35, 10.49, 13.39], [4.56, 7.28, 13.39], [1.36, 7.28, 13.44], [-0.04, 5.89, 15.31], [-2.96, 5.93, 15.48], [-0.0, 8.89, 15.48], [-2.93, 3.0, 15.65], [1.6, 7.53, 17.52], [-5.93, 5.93, 17.58], [-2.96, 2.96, 17.58], [-1.61, 1.6, 17.58], [-4.32, 4.32, 17.58], [-1.61, 4.32, 17.63], [2.92, 8.85, 19.5], [-0.0, 8.89, 19.67], [-2.96, 5.93, 19.67], [0.04, 5.96, 19.84], [-1.32, 4.53, 21.74], [2.96, 8.89, 21.77], [0.0, 0.0, 21.74], [-4.54, 4.61, 21.79], [4.53, 7.25, 21.79], [1.31, 7.33, 21.82], [-0.04, 5.9, 23.68], [-2.97, 5.91, 23.79], [-0.03, 8.9, 23.79], [-2.95, 2.98, 24.11], [2.07, 7.13, 26.1], [0.0, 5.93, 25.87], [-2.96, 2.97, 26.06], [-1.22, 2.04, 25.98], [1.22, 9.83, 25.98], [-2.07, 4.74, 26.11], [0.59, 7.71, 37.88], [-1.78, 6.53, 37.88], [-1.19, 8.3, 35.98], [-0.0, 5.93, 36.02], [0.59, 7.71, 34.04], [-1.78, 6.52, 34.04], [-1.2, 8.29, 32.12], [-0.0, 5.93, 32.04], [0.62, 7.78, 30.13], [-1.84, 6.55, 30.13], [-1.1, 8.2, 28.08], [0.0, 5.93, 28.47], [4.15, 6.52, 37.88], [1.78, 5.34, 37.88], [2.37, 7.12, 35.98], [3.55, 4.75, 36.02], [4.15, 6.53, 34.04], [1.78, 5.34, 34.04], [2.35, 7.13, 32.12], [3.56, 4.74, 32.09], [4.12, 6.54, 30.14], [1.84, 5.31, 30.13], [2.26, 7.02, 28.09], [3.64, 4.67, 28.08], [-0.59, 4.15, 37.88], [-2.96, 2.97, 37.88], [-2.37, 4.75, 35.98], [-1.19, 2.38, 36.02], [-0.59, 4.16, 34.04], [-2.96, 2.97, 34.04], [-2.36, 4.74, 32.12], [-1.19, 2.37, 32.09], [-0.62, 4.09, 30.13], [-2.96, 2.97, 30.07], [-2.27, 4.84, 28.09], [-1.26, 2.29, 28.08], [2.96, 2.97, 37.88], [0.59, 1.79, 37.88], [1.18, 3.56, 35.98], [-3.56, 7.12, 36.02], [2.96, 2.97, 34.04], [0.59, 1.78, 34.04], [1.19, 3.57, 32.12], [-3.57, 7.12, 32.09], [2.96, 2.97, 30.07], [0.61, 1.81, 30.14], [1.09, 3.67, 28.09], [-3.64, 7.2, 28.07], [-4.15, 5.34, 37.88], [-0.6, 10.08, 37.88], [0.0, 0.01, 35.98], [1.18, 9.49, 36.02], [-4.15, 5.34, 34.04], [-0.6, 10.08, 34.04], [-0.0, 0.01, 32.08], [1.19, 9.5, 32.09], [-4.12, 5.32, 30.14], [-0.61, 10.05, 30.14], [-5.92, 5.93, 28.59], [1.26, 9.57, 28.08]], "relaxed_positions_A": [[-0.32, 11.53, 6.92], [3.12, 5.89, 7.26], [-0.03, 3.13, 7.25], [-2.87, 8.98, 7.28], [1.6, 1.62, 9.08], [0.02, 5.94, 9.15], [-2.97, 8.89, 9.19], [-1.61, 7.52, 9.2], [1.61, 4.33, 9.2], [-1.6, 10.23, 9.34], [-3.05, 8.8, 11.12], [0.0, 2.97, 11.32], [2.96, 5.93, 11.32], [-5.88, 5.97, 11.47], [-1.36, 10.49, 13.33], [-2.97, 8.89, 13.39], [-0.0, 5.93, 13.39], [1.36, 4.57, 13.39], [-1.36, 7.28, 13.39], [-4.57, 7.28, 13.44], [-0.04, 11.81, 15.31], [2.96, 5.93, 15.48], [-0.0, 2.96, 15.48], [-2.93, 8.93, 15.65], [-4.32, 7.53, 17.52], [-0.0, 5.93, 17.58], [-2.97, 8.89, 17.58], [-1.61, 7.53, 17.58], [1.6, 4.32, 17.58], [-1.61, 10.25, 17.63], [-3.0, 8.85, 19.5], [-0.0, 2.96, 19.67], [2.96, 5.93, 19.67], [-5.89, 5.96, 19.84], [-1.28, 10.42, 21.72], [2.96, 2.97, 21.8], [-0.0, 5.93, 21.75], [1.44, 4.66, 21.76], [-1.45, 7.2, 21.75], [1.27, 1.44, 21.8], [5.9, 5.91, 23.69], [2.97, 5.96, 23.83], [0.03, 2.96, 23.83], [2.97, 2.98, 24.07], [-3.9, 7.15, 25.95], [-0.0, 0.0, 25.9], [2.96, 2.97, 26.06], [-1.21, 8.02, 26.11], [1.21, 3.85, 26.11], [3.9, 4.72, 25.96], [-0.32, 5.6, 6.92], [-2.8, 5.89, 7.26], [-0.03, 9.06, 7.25], [-2.87, 3.05, 7.28], [1.6, 7.55, 9.08], [-5.91, 5.94, 9.15], [2.96, 8.89, 9.19], [4.31, 7.52, 9.2], [-4.31, 4.33, 9.2], [-1.6, 4.31, 9.34], [2.87, 8.8, 11.12], [0.0, 8.89, 11.32], [-2.96, 5.93, 11.32], [0.05, 5.97, 11.47], [-1.36, 4.57, 13.33], [2.96, 8.89, 13.39], [-5.93, 5.93, 13.39], [1.35, 10.49, 13.39], [4.56, 7.28, 13.39], [1.36, 7.28, 13.44], [-0.04, 5.89, 15.31], [-2.96, 5.93, 15.48], [-0.0, 8.89, 15.48], [-2.93, 3.0, 15.65], [1.6, 7.53, 17.52], [-5.93, 5.93, 17.58], [-2.96, 2.96, 17.58], [-1.61, 1.6, 17.58], [-4.32, 4.32, 17.58], [-1.61, 4.32, 17.63], [2.92, 8.85, 19.5], [-0.0, 8.89, 19.67], [-2.96, 5.93, 19.67], [0.04, 5.96, 19.84], [-1.27, 4.49, 21.71], [2.96, 8.89, 21.8], [0.0, 0.01, 21.75], [-4.49, 4.65, 21.76], [4.49, 7.2, 21.75], [1.26, 7.38, 21.8], [-0.03, 5.9, 23.69], [-2.97, 5.9, 23.83], [-0.04, 8.91, 23.83], [-2.95, 2.98, 24.07], [2.08, 7.15, 26.11], [-0.0, 5.93, 25.92], [-2.96, 2.97, 26.06], [-1.22, 2.03, 25.96], [1.22, 9.83, 25.95], [-2.09, 4.72, 26.12], [0.59, 7.71, 37.93], [-1.78, 6.53, 37.93], [-1.19, 8.3, 36.03], [-0.0, 5.93, 36.07], [0.59, 7.71, 34.09], [-1.78, 6.52, 34.09], [-1.2, 8.3, 32.14], [-0.0, 5.93, 32.11], [0.64, 7.77, 30.17], [-1.84, 6.58, 30.17], [-1.06, 8.21, 28.1], [-0.0, 5.93, 28.55], [4.15, 6.52, 37.93], [1.78, 5.34, 37.93], [2.37, 7.12, 36.03], [3.55, 4.75, 36.07], [4.15, 6.53, 34.09], [1.77, 5.34, 34.09], [2.36, 7.13, 32.14], [3.56, 4.75, 32.14], [4.11, 6.53, 30.16], [1.84, 5.29, 30.17], [2.27, 6.99, 28.1], [3.62, 4.67, 28.07], [-0.59, 4.15, 37.93], [-2.96, 2.97, 37.93], [-2.37, 4.75, 36.03], [-1.19, 2.38, 36.07], [-0.59, 4.16, 34.09], [-2.97, 2.97, 34.09], [-2.37, 4.74, 32.14], [-1.19, 2.37, 32.15], [-0.64, 4.09, 30.17], [-2.96, 2.97, 30.08], [-2.28, 4.87, 28.1], [-1.26, 2.31, 28.07], [2.96, 2.97, 37.93], [0.59, 1.79, 37.93], [1.18, 3.56, 36.03], [-3.56, 7.12, 36.07], [2.96, 2.97, 34.09], [0.59, 1.78, 34.09], [1.2, 3.57, 32.14], [-3.57, 7.12, 32.15], [2.96, 2.97, 30.08], [0.6, 1.82, 30.16], [1.06, 3.66, 28.1], [-3.63, 7.19, 28.07], [-4.15, 5.34, 37.93], [-0.6, 10.08, 37.93], [0.0, 0.01, 36.03], [1.18, 9.49, 36.07], [-4.15, 5.34, 34.09], [-0.6, 10.08, 34.09], [-0.0, 0.01, 32.12], [1.18, 9.5, 32.15], [-4.12, 5.33, 30.16], [-0.6, 10.05, 30.16], [-5.93, 5.93, 28.58], [1.26, 9.56, 28.07]], "largest_force_eV_per_A": 0.055}, "run_times": ["structure search with the learned potential PET-MAD and D3 (160 atoms): 306 s on 16 vCPUs (Intel Xeon).", "r²SCAN+rVV10 potentials and edges of a bulk crystal in our DFT code (10 atoms): 16 s on 16 vCPUs (Intel Xeon).", "HSE06 band edges of a bulk crystal in our DFT code (10 atoms): 11 s on 16 vCPUs (AMD EPYC).", "r²SCAN+rVV10 relaxation of a slab in our DFT code, 7 runs (60 to 160 atoms): 35 to 780 s each on 16 vCPUs (AMD EPYC, Intel Xeon).", "r²SCAN+rVV10 single point of a slab in our DFT code, 3 runs (160 atoms): 193 to 203 s each on 60 vCPUs (AMD EPYC).", "r²SCAN+rVV10 single point of a slab in our DFT code, 4 runs (60 to 100 atoms): 33 to 143 s each on 16 vCPUs (AMD EPYC)."]}